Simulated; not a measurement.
{"material": "Im-3m Mo(110) on Pnma YF₃(010)", "family": "metals on semiconductors and insulators", "design": {"substrate": "YF3", "film": "Mo", "fit": 1}, "method": "One abrupt interface between two stoichiometric slabs in vacuum, at 0 K, with the film strained to the substrate. Indices are on the axes of each space group's standard setting. Each crystal was relaxed beforehand in r²SCAN+rVV10 in VASP. The learned potential PET-MAD ranked its faces and endings, and with D3 chose the arrangement, and but for magnetic metals and some other magnets set the film's thinning and inner displacements and each slab's far face, which DFT holds as they are. r²SCAN+rVV10 in our DFT code (PAW, 480 eV, dipole correction) relaxed up to 6 Å on each side of the interface, and the same atoms of each slab alone, for up to three pairs of endings. The values are those of the pair with the highest work of separation less the cost of its two cuts, which is the potential's less what the bare slabs gain in DFT. Band edges are those of the unstrained bulk crystals in HSE06, plus any spin–orbit shift from r²SCAN in VASP, lined up by the atoms' potentials in each slab's middle, and followed to the interface along any field there.", "check_against_measurements": {"summary": "The barriers were compared with published measurements on 249 pairs, whatever face was measured and with a pair's two barriers related by its measured gap, and were 0.45 eV off for electrons and 0.53 for holes (root mean square), with the largest misses on wide gaps. Their differences between two substrates under one metal beat predicting none, though for electrons only narrowly without the gaps of over 5 eV, but those between two metals on one substrate didn't: they were 0.44 eV off against 0.38, though 70% of those measured at 0.2 eV or more had the right sign. The works were compared with those of 62 pairs, mostly from liquid drops on ceramics or glass and then raised by 28% (the median by which the solid metals' calculated surface energies exceed their liquids' measured surface tensions), and were 0.76 J/m² too high on average, most of all on nitrides, SiC and diamond, and their differences were worse than predicting none (1.04 against 0.54 J/m²). The dipole is unchecked. Where two metals' barriers were calculated to differ by 0.65 eV or more, the measured difference was typically a third of that, so a ranking of metals is the calculation's, and may not hold in real contacts. The 25 electron barriers that were calculated at 0.6 eV or less, with 1.5 eV or more for holes, were 0.5 eV too low on average. About a fifth of the library was added after this comparison: most of its magnets, ordered alloys and semimetals, every crystal of over 24 atoms, and those with Pr, Nd or a noble gas. Eleven electron barriers with those metals, seven of them Cr's, were then 0.77 eV off, or 0.43 without Cr on BN, which was 2.2 eV too low. Three more were stopped unfinished.", "properties": {"electron barrier": {"bar": "missed, with an error in a change of substrate of 0.63 eV, against a bar of 0.40 and 1.31 for predicting no change", "least_change_taken_as_resolved": "0.65 eV"}, "hole barrier": {"bar": "missed, with an error in a change of substrate of 0.80 eV, against a bar of 0.40 and 1.71 for predicting no change", "least_change_taken_as_resolved": "0.8 eV"}}, "failed": {"a barrier's change between two metals on one substrate": "an error of 0.44 eV, against a bar of 0.40 and 0.38 for predicting no change", "work of separation": "an error in a change of 1.04 J/m², against a bar of 0.45 and 0.54 for predicting no change"}}, "warnings": ["Nothing tests how far the two crystals would react in time, or whether this interface could be grown. Other faces, endings or oxygen contents can give very different values."], "caution": "Some of these results are doubtful; see the notes after them.", "substrate": {"formula": "YF3", "space_group": "Pnma", "lattice_lengths_A": [6.37, 6.835, 4.34], "face": "(010)", "cells_in_the_ending": 1, "outer_planes_before_relaxing": "F₂, Y₂F₂ at 1.3 Å, F₂ at 2.6 Å", "on_the_relaxed_bare_face": "each element's outermost atom lies at a depth of 0.0 Å for F and 1.3 Å for Y", "hse06_gap_eV": 10.31, "r2scan_rvv10_gap_without_spin_orbit_coupling_eV": 8.72, "spin_orbit_coupling_included": true, "bare_ionisation_energy_eV": 10.79, "bare_electron_affinity_eV": 0.48}, "film": {"formula": "Mo", "space_group": "Im-3m", "lattice_lengths_A": [3.149, 3.149, 3.149], "face": "(110)", "cells_in_the_ending": 1, "outer_planes_before_relaxing": "Mo, Mo at 2.2 Å", "note": "The lattice lengths are the unstrained crystal's, and the bare levels the strained film's.", "bare_work_function_eV": 4.79}, "fit": "4 cells of Mo(110) on 1 of YF₃(010), with [1-10] along [001], in 27.6 Å² and 72 atoms; the film is strained by +1.1% and −2.5% in the plane and +0.6% along its normal", "values": {"electron_barrier_eV": 3.33, "hole_barrier_eV": 6.98, "work_of_separation_J_per_m2": 0.81, "shortest_distance_across_A": 2.25, "interface_dipole_eV": 0.98}, "standard_errors": {}, "definitions": {"electron_barrier_eV": "The substrate's conduction edge less the Fermi level.", "hole_barrier_eV": "The Fermi level less the substrate's valence edge.", "work_of_separation_J_per_m2": "The energy to part the interface into two relaxed slabs, with the film still strained.", "shortest_distance_across_A": "The shortest distance between an atom of the substrate and one of the film.", "interface_dipole_eV": "How far joining raises the film's levels against the substrate's, from where a common vacuum level puts them."}, "search": ["the learned potential PET-MAD, with D3's dispersion, relaxed 32 placings, and has a work of separation of 0.78 J/m² for this one", "YF₃ ends, before relaxing and in one cell of its face, in F₂, Y₂F₂ at 1.3 Å, F₂ at 2.6 Å"], "other_endings": [], "bonding": "shortest distance across 2.25 Å (Mo–F, the film's atom first); contacts within 1.17 times their covalent radii and 0.7 Å of both atoms' shortest: Mo–F 7.2 per nm² at 2.25–2.26 Å, Mo–Y 7.2 per nm² at 3.88–3.89 Å", "structure": {"cell_A": [[4.34, 0.0, 0.0], [0.0, 6.37, 0.0], [0.0, 0.0, 46.08]], "symbols": "F F Y Y F F F F F F Y Y F F F F F F Y Y F F F F F F Y Y F F F F F F Y Y F F F F F F Y Y F F F F Mo Mo Mo Mo Mo Mo Mo Mo Mo Mo Mo Mo Mo Mo Mo Mo Mo Mo Mo Mo Mo Mo Mo Mo", "substrate_atoms": 48, "positions_from_the_learned_potential_A": [[2.77, 4.19, 6.59], [3.74, 1.01, 6.59], [4.0, 5.56, 7.86], [2.51, 2.38, 7.86], [0.45, 3.32, 7.81], [1.73, 0.13, 7.81], [3.79, 1.05, 9.17], [2.72, 4.24, 9.17], [0.52, 5.33, 10.01], [1.65, 2.14, 10.01], [0.27, 0.84, 11.3], [1.89, 4.02, 11.3], [3.97, 3.05, 11.31], [2.54, 6.23, 11.31], [1.66, 2.13, 12.59], [0.51, 5.31, 12.59], [2.68, 4.24, 13.45], [3.83, 1.06, 13.45], [4.07, 5.54, 14.73], [2.44, 2.35, 14.73], [0.37, 3.32, 14.73], [1.8, 0.13, 14.73], [3.83, 1.06, 16.0], [2.68, 4.24, 16.0], [0.51, 5.31, 16.87], [1.66, 2.13, 16.87], [0.27, 0.83, 18.14], [1.9, 4.02, 18.14], [3.97, 3.05, 18.14], [2.54, 6.24, 18.14], [1.66, 2.13, 19.42], [0.51, 5.31, 19.42], [2.68, 4.24, 20.28], [3.83, 1.06, 20.28], [4.07, 5.52, 21.53], [2.43, 2.34, 21.54], [0.36, 3.31, 21.59], [1.8, 0.13, 21.59], [3.81, 1.05, 22.87], [2.69, 4.23, 22.87], [0.53, 5.32, 23.71], [1.64, 2.12, 23.73], [0.26, 0.83, 24.98], [1.89, 4.01, 24.97], [3.93, 3.05, 25.04], [2.54, 6.25, 25.06], [1.61, 2.15, 26.25], [0.51, 5.3, 26.2], [3.12, 2.31, 39.49], [3.12, 0.71, 37.34], [3.12, 2.31, 35.1], [3.12, 0.71, 32.88], [3.11, 2.31, 30.63], [3.18, 0.7, 28.55], [0.95, 3.9, 39.49], [0.95, 2.3, 37.34], [0.95, 3.9, 35.1], [0.95, 2.3, 32.86], [0.96, 3.9, 30.63], [0.9, 2.26, 28.35], [3.12, 5.49, 39.49], [3.12, 3.9, 37.34], [3.12, 5.49, 35.1], [3.12, 3.9, 32.88], [3.12, 5.49, 30.62], [3.17, 3.88, 28.57], [0.95, 0.71, 39.49], [0.95, 5.49, 37.34], [0.95, 0.72, 35.1], [0.95, 5.49, 32.86], [0.96, 0.72, 30.62], [0.93, 5.45, 28.34]], "relaxed_positions_A": [[2.77, 4.19, 6.59], [3.74, 1.01, 6.59], [4.0, 5.56, 7.86], [2.51, 2.38, 7.86], [0.45, 3.32, 7.81], [1.73, 0.13, 7.81], [3.79, 1.05, 9.17], [2.72, 4.24, 9.17], [0.52, 5.33, 10.01], [1.65, 2.14, 10.01], [0.27, 0.84, 11.3], [1.89, 4.02, 11.3], [3.97, 3.05, 11.31], [2.54, 6.23, 11.31], [1.66, 2.13, 12.59], [0.51, 5.31, 12.59], [2.68, 4.24, 13.45], [3.83, 1.06, 13.45], [4.07, 5.54, 14.73], [2.44, 2.35, 14.73], [0.37, 3.32, 14.73], [1.8, 0.13, 14.73], [3.83, 1.06, 16.0], [2.68, 4.24, 16.0], [0.51, 5.31, 16.87], [1.66, 2.13, 16.87], [0.27, 0.83, 18.14], [1.9, 4.02, 18.14], [3.97, 3.05, 18.14], [2.54, 6.24, 18.14], [1.66, 2.13, 19.42], [0.51, 5.31, 19.42], [2.68, 4.24, 20.28], [3.83, 1.06, 20.28], [4.06, 5.54, 21.56], [2.44, 2.35, 21.56], [0.37, 3.33, 21.56], [1.79, 0.14, 21.56], [3.82, 1.06, 22.84], [2.67, 4.25, 22.84], [0.52, 5.32, 23.7], [1.63, 2.14, 23.7], [0.26, 0.84, 24.99], [1.89, 4.02, 24.98], [3.92, 3.06, 24.98], [2.56, 6.25, 24.98], [1.57, 2.15, 26.22], [0.56, 5.33, 26.21], [3.21, 2.2, 39.57], [3.21, 0.6, 37.41], [3.21, 2.2, 35.17], [3.21, 0.61, 32.93], [3.21, 2.19, 30.68], [3.22, 0.6, 28.61], [1.04, 3.79, 39.57], [1.04, 2.2, 37.41], [1.04, 3.79, 35.17], [1.04, 2.19, 32.93], [1.05, 3.79, 30.71], [1.03, 2.17, 28.41], [3.21, 5.38, 39.57], [3.21, 3.79, 37.41], [3.21, 5.39, 35.17], [3.21, 3.79, 32.93], [3.22, 5.38, 30.68], [3.22, 3.78, 28.61], [1.04, 0.61, 39.57], [1.04, 5.38, 37.41], [1.04, 0.61, 35.17], [1.05, 5.37, 32.93], [1.04, 0.6, 30.7], [1.06, 5.35, 28.41]], "largest_force_eV_per_A": 0.054}, "notes_on_the_results": {"known_limit": "Against measurements of liquid metals on crystals with a gap, this method's works of separation did worse than predicting no change. They are those of ideal, clean faces, and can be many times the measured ones, above all on diamond, SiC and nitrides. "}, "run_times": ["structure search with the learned potential PET-MAD and D3 (72 atoms): 96 s on 16 vCPUs (Intel Xeon).", "r²SCAN+rVV10 potentials and edges of a bulk crystal in our DFT code (16 atoms): 5 s on 16 vCPUs (AMD EPYC).", "HSE06 band edges of a bulk crystal in our DFT code (16 atoms): 9 s on 16 vCPUs (Intel Xeon).", "r²SCAN+rVV10 relaxation of a slab in our DFT code, 3 runs (24 to 72 atoms): 34 to 187 s each on 16 vCPUs (AMD EPYC).", "r²SCAN+rVV10 single point of a slab in our DFT code, 3 runs (24 to 72 atoms): 31 to 130 s each on 16 vCPUs (AMD EPYC)."]}